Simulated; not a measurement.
{"series": "The slip by 1/6[1 1 -2] on (1 1 1) in fcc Ru, by biaxial strain", "what_changes": "the biaxial strain", "about": "These values are gathered from the members' own records, and the series may have further members that aren't given here. A pair of members is compared in the methods that have both. The methods disagree on it if two put it in opposite orders, each by more than any stated margin, and it's otherwise too close to tell if one is within that margin. Signs are counted likewise. A percentage is null where the mean size is within the margin. Agreement between methods doesn't show that they're right.", "quantities": [{"quantity": "the highest energy on the straight path, in mJ/m²", "methods_and_checks": [{"for": ["−2% of biaxial strain", "+2% of biaxial strain"], "about": "r²SCAN relaxed a member in the DFT code, with plane waves and PAW, and any other functional is a single point on that structure, scaled to its own volume but for HSE06 and TASK. The strain lies in the fault's plane, and the crystal is free along the normal. The energy of slip hasn't been checked against measurements. The effect of strain or of carriers hasn't been checked against measurements."}, {"for": ["none"], "about": "r²SCAN relaxed a member in the DFT code, with plane waves and PAW, and any other functional is a single point on that structure, scaled to its own volume but for HSE06 and TASK. The energy of slip hasn't been checked against measurements."}], "members": [{"member": "−2% of biaxial strain", "r2SCAN": 608.0, "PBEsol": 644.0, "RPBE": 555.0, "LDA": 667.0}, {"member": "none", "r2SCAN": 558.0, "PBEsol": 596.0, "RPBE": 509.0, "LDA": 619.0}, {"member": "+2% of biaxial strain", "r2SCAN": 493.0, "PBEsol": 533.0, "RPBE": 451.0, "LDA": 554.0}], "agreement": {"margin": 5.0, "all methods": {"on_each_member's_sign": {"agree": 3, "disagree": 0}, "on_each_pair's_order": {"agree": 3, "disagree": 0}}, "PBEsol against r2SCAN": {"on_each_member's_sign": {"agree": 3, "disagree": 0}, "on_each_pair's_order": {"agree": 3, "disagree": 0}, "mean_difference": 38.0, "mean_absolute_difference_as_percent_of_the_mean_size": 6.9, "mean_absolute_difference_in_changes_between_members_as_percent_of_their_mean_size": 3.5}, "RPBE against r2SCAN": {"on_each_member's_sign": {"agree": 3, "disagree": 0}, "on_each_pair's_order": {"agree": 3, "disagree": 0}, "mean_difference": -48.0, "mean_absolute_difference_as_percent_of_the_mean_size": 8.7, "mean_absolute_difference_in_changes_between_members_as_percent_of_their_mean_size": 9.6}, "LDA against r2SCAN": {"on_each_member's_sign": {"agree": 3, "disagree": 0}, "on_each_pair's_order": {"agree": 3, "disagree": 0}, "mean_difference": 60.3, "mean_absolute_difference_as_percent_of_the_mean_size": 10.9, "mean_absolute_difference_in_changes_between_members_as_percent_of_their_mean_size": 1.7}}}]}